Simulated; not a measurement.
{"material": "amorphous Si₄₇La₃₃Sr₂₀ oxide", "family": "silicate, aluminate and oxynitride glasses", "design": {"Al": 0, "Mg": 0, "Sr": 20, "La": 33, "Y": 0, "Sc": 0, "Ta": 0, "Ti": 0, "nitrogen": 0}, "nominal_atomic_percent": {"Si": 17.84, "La": 12.52, "Sr": 7.59, "O": 62.05}, "method": "One small cell of this glass, which a learned potential quenched from the melt. r²SCAN in the DFT code relaxed the atoms without spin, in a cell whose volume the potential had set, and HSE06 was run on the result. A gap lies between a cell's highest filled and lowest empty levels at Γ, so tail and defect states count. The formation energy is from the elements' crystals and O₂ and N₂ molecules, with no correction. The quench is many orders of magnitude faster than any real melt's, and the glass has no hydrogen or pores, so a deposited film may be denser or lighter. This composition may crystallise or unmix when it is really melted.", "check_against_measurements": "None of these values has been checked against measurements.", "atoms_in_the_cell": {"La": 10, "O": 49, "Si": 14, "Sr": 6}, "shows_crystalline_order": false, "formation_energy_ev_per_atom": -3.326, "r2scan_gap_ev": 4.366, "hse06_gap_ev": 5.579, "relaxation": {"converged": true, "steps": 5, "energy_change_ev": -0.096, "largest_force_left_ev_per_angstrom": 0.05}, "structure_from_the_learned_potential": {"cubic_cell_side_angstrom": 10.598, "positions_angstrom": {"La": [[7.29, 8.026, 10.105], [2.187, 0.185, 10.283], [4.151, 9.66, 5.318], [10.001, 2.579, 1.284], [10.078, 8.982, 7.287], [10.398, 6.325, 10.327], [4.449, 2.575, 7.142], [3.22, 6.683, 8.415], [7.659, 5.294, 7.071], [6.163, 1.729, 2.187]], "O": [[9.87, 8.572, 4.85], [9.024, 9.841, 9.426], [3.718, 5.795, 0.144], [1.355, 2.867, 10.298], [5.154, 8.266, 3.438], [6.008, 4.222, 0.319], [0.463, 0.849, 5.753], [1.1, 0.002, 8.153], [6.592, 10.083, 1.95], [4.352, 0.837, 3.683], [3.688, 8.794, 9.958], [8.845, 6.986, 8.552], [2.964, 0.907, 6.385], [5.903, 0.767, 6.631], [3.188, 3.768, 5.533], [7.133, 3.431, 8.616], [5.998, 6.729, 1.038], [0.738, 8.667, 10.015], [7.309, 1.683, 4.656], [1.125, 5.114, 8.822], [3.446, 6.392, 5.752], [1.329, 2.608, 7.616], [1.195, 5.958, 4.482], [9.617, 2.015, 3.508], [4.049, 0.594, 8.879], [5.706, 6.205, 9.044], [1.392, 7.452, 6.816], [8.397, 10.581, 6.583], [1.212, 6.65, 1.801], [1.877, 1.884, 2.98], [8.753, 4.513, 10.557], [9.538, 6.359, 3.269], [5.579, 4.811, 5.776], [10.461, 0.142, 0.928], [2.625, 10.163, 2.022], [3.362, 3.891, 8.709], [4.19, 5.156, 3.439], [7.769, 8.059, 3.165], [7.669, 2.177, 0.291], [6.13, 9.656, 9.136], [7.583, 3.55, 2.99], [3.934, 1.796, 1.329], [2.264, 8.423, 4.439], [8.851, 3.768, 5.467], [7.975, 6.74, 5.358], [6.645, 9.839, 4.669], [9.238, 8.224, 0.83], [4.238, 8.75, 7.478], [0.473, 4.319, 2.534]], "Si": [[7.412, 3.658, 10.21], [4.108, 4.999, 5.052], [1.989, 7.122, 5.348], [1.768, 3.61, 8.884], [6.51, 9.081, 3.198], [0.465, 5.877, 2.992], [4.546, 9.638, 8.822], [8.862, 7.496, 4.258], [1.458, 1.038, 6.982], [8.402, 2.848, 4.226], [7.163, 0.414, 5.676], [10.02, 9.423, 0.055], [5.324, 5.705, 10.561], [3.176, 1.005, 2.571]], "Sr": [[0.449, 10.326, 3.584], [7.519, 0.921, 8.688], [6.565, 5.77, 3.256], [0.874, 3.193, 4.897], [3.419, 7.807, 1.815], [2.854, 4.016, 1.607]]}}, "structure_relaxed_by_dft": {"cubic_cell_side_angstrom": 10.598, "positions_angstrom": {"La": [[7.275, 8.049, 10.107], [2.191, 0.215, 10.305], [4.161, 9.677, 5.314], [9.969, 2.578, 1.315], [10.082, 8.995, 7.308], [10.361, 6.322, 10.311], [4.414, 2.555, 7.121], [3.244, 6.685, 8.393], [7.62, 5.306, 7.077], [6.123, 1.734, 2.199]], "O": [[9.898, 8.549, 4.867], [9.003, 9.858, 9.424], [3.731, 5.802, 0.124], [1.329, 2.833, 10.283], [5.18, 8.26, 3.435], [5.99, 4.206, 0.317], [0.446, 0.85, 5.751], [1.099, 0.019, 8.162], [6.614, 10.104, 1.985], [4.329, 0.903, 3.696], [3.695, 8.798, 9.954], [8.836, 6.978, 8.541], [2.951, 0.891, 6.358], [5.899, 0.758, 6.624], [3.177, 3.753, 5.502], [7.164, 3.45, 8.632], [6.002, 6.717, 1.025], [0.704, 8.656, 9.958], [7.299, 1.675, 4.651], [1.144, 5.103, 8.848], [3.452, 6.38, 5.739], [1.349, 2.614, 7.598], [1.205, 5.966, 4.479], [9.611, 1.99, 3.517], [4.022, 0.591, 8.872], [5.742, 6.178, 9.04], [1.391, 7.421, 6.833], [8.398, 10.594, 6.59], [1.252, 6.656, 1.806], [1.843, 1.908, 2.951], [8.726, 4.527, 0.01], [9.56, 6.373, 3.255], [5.561, 4.784, 5.814], [10.47, 0.129, 0.907], [2.623, 10.173, 2.067], [3.37, 3.855, 8.737], [4.24, 5.121, 3.441], [7.808, 8.086, 3.163], [7.678, 2.175, 0.3], [6.125, 9.686, 9.138], [7.605, 3.537, 2.98], [3.904, 1.791, 1.319], [2.281, 8.438, 4.481], [8.841, 3.759, 5.457], [7.981, 6.728, 5.344], [6.655, 9.821, 4.695], [9.24, 8.214, 0.802], [4.262, 8.75, 7.476], [0.465, 4.336, 2.534]], "Si": [[7.407, 3.652, 10.226], [4.113, 4.98, 5.052], [1.992, 7.123, 5.361], [1.775, 3.597, 8.89], [6.536, 9.085, 3.219], [0.487, 5.892, 2.989], [4.548, 9.648, 8.818], [8.882, 7.495, 4.255], [1.453, 1.039, 6.969], [8.396, 2.834, 4.224], [7.164, 0.411, 5.683], [10.01, 9.42, 0.034], [5.334, 5.697, 10.553], [3.152, 1.031, 2.581]], "Sr": [[0.426, 10.314, 3.577], [7.51, 0.94, 8.674], [6.597, 5.77, 3.244], [0.847, 3.21, 4.902], [3.456, 7.821, 1.799], [2.834, 4.023, 1.582]]}}, "run_times": ["a learned potential's quench at 7 K/ps in LAMMPS, 4 melts to a run, 4 runs (398 to 401 atoms): 2,391 to 3,772 s each on 4 vCPUs (AMD EPYC, Intel Xeon).", "a learned potential's quench of 6 small cells in LAMMPS (79 atoms): 238 s on 4 vCPUs (AMD EPYC).", "r²SCAN relaxation, 6 runs (79 to 82 atoms): 37 to 102 s each on 16 vCPUs (AMD EPYC, Intel Xeon).", "r²SCAN single point, 6 runs (79 to 82 atoms): 9 to 12 s each on 16 vCPUs (AMD EPYC, Intel Xeon).", "HSE06 single point, 6 runs (79 to 82 atoms): 14 to 31 s each on 16 vCPUs (AMD EPYC, Intel Xeon)."]}